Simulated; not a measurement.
{"series": "Adsorption of compounds of Al on bare hexagonal La₂O₃(0001)", "what_changes": "the ligands", "about": "These values are gathered from the members' own records, and the series may have further members that aren't given here. A pair of members is compared in the methods that have both. The methods disagree on it if two put it in opposite orders, each by more than any stated margin, and it's otherwise too close to tell if one is within that margin. Signs are counted likewise. A percentage is null where the mean size is within the margin. Agreement between methods doesn't show that they're right.", "quantities": [{"quantity": "adsorption energy, in eV", "methods_and_checks": ["Plane-wave PAW DFT, with one adsorbate in a periodic slab's cell. A learned potential proposed the poses, r²SCAN+rVV10 relaxed the best, and the other functionals took its lowest structure, which they relaxed again on metals and left as it was elsewhere, so another form may be lower in them. Each value is for the lowest structure found in which the adsorbate stays whole, counted from the clean slab and the free adsorbate, and is negative for binding. A member that reacted in every start, or in effect in its lowest structure, is missing. Reactions weren't searched for and no barrier was calculated, so a member with no remark on a lower product may be only metastable too. Members can also differ in their cell, as each one's coverage shows, and unlike surfaces in their slab's thickness and in how fully they're ended."], "members": [{"member": "AlCl3", "note": "0.8 per nm²; Al bonded to the surface's O at 1.74 Å; counted from the monomer, though its vapour can be largely dimers; its class is unchecked against measurements", "r²SCAN+rVV10": -3.59, "rev-vdW-DF2": -3.17, "RPBE-D3": -2.92, "HSE06-D3": -3.94, "ωB97M-V": -3.63}, {"member": "AlMe2Cl", "note": "0.8 per nm²; Al bonded to the surface's O at 1.79 Å; counted from the monomer, though its vapour can be largely dimers; its class is unchecked against measurements", "r²SCAN+rVV10": -2.87, "rev-vdW-DF2": -2.46, "RPBE-D3": -2.26, "HSE06-D3": -3.17, "ωB97M-V": -2.9}, {"member": "AlMe3", "note": "0.8 per nm²; Al bonded to the surface's O at 1.81 Å; counted from the monomer, though its vapour can be largely dimers; its class is unchecked against measurements", "r²SCAN+rVV10": -2.55, "rev-vdW-DF2": -2.15, "RPBE-D3": -1.95, "HSE06-D3": -2.81, "ωB97M-V": -2.56}, {"member": "AlMe2(OiPr)", "note": "0.8 per nm²; O bonded to the surface's La at 2.54 Å; counted from the monomer, though its vapour can be largely dimers; its class is unchecked against measurements", "r²SCAN+rVV10": -3.11, "rev-vdW-DF2": -2.67, "RPBE-D3": -2.53, "HSE06-D3": -3.45, "ωB97M-V": -3.16}, {"member": "AlEt3", "note": "0.8 per nm²; Al bonded to the surface's O at 1.82 Å; counted from the monomer, though its vapour can be largely dimers; its class is unchecked against measurements", "r²SCAN+rVV10": -2.53, "rev-vdW-DF2": -2.11, "RPBE-D3": -1.99, "HSE06-D3": -2.86, "ωB97M-V": -2.57}], "agreement": {"margin": 0.05, "all methods": {"on_each_member's_sign": {"agree": 5, "disagree": 0}, "on_each_pair's_order": {"agree": 9, "disagree": 0, "too_close_to_tell": 1}}, "rev-vdW-DF2 against r²SCAN+rVV10": {"on_each_member's_sign": {"agree": 5, "disagree": 0}, "on_each_pair's_order": {"agree": 9, "disagree": 0, "too_close_to_tell": 1}, "mean_difference": 0.418, "mean_absolute_difference_as_percent_of_the_mean_size": 14.3, "mean_absolute_difference_in_changes_between_members_as_percent_of_their_mean_size": 3.4}, "RPBE-D3 against r²SCAN+rVV10": {"on_each_member's_sign": {"agree": 5, "disagree": 0}, "on_each_pair's_order": {"agree": 9, "disagree": 0, "too_close_to_tell": 1}, "mean_difference": 0.6, "mean_absolute_difference_as_percent_of_the_mean_size": 20.5, "mean_absolute_difference_in_changes_between_members_as_percent_of_their_mean_size": 10.8}, "HSE06-D3 against r²SCAN+rVV10": {"on_each_member's_sign": {"agree": 5, "disagree": 0}, "on_each_pair's_order": {"agree": 9, "disagree": 0, "too_close_to_tell": 1}, "mean_difference": -0.316, "mean_absolute_difference_as_percent_of_the_mean_size": 10.8, "mean_absolute_difference_in_changes_between_members_as_percent_of_their_mean_size": 8.2}, "ωB97M-V against r²SCAN+rVV10": {"on_each_member's_sign": {"agree": 5, "disagree": 0}, "on_each_pair's_order": {"agree": 9, "disagree": 0, "too_close_to_tell": 1}, "mean_difference": -0.034, "mean_absolute_difference_as_percent_of_the_mean_size": 1.2, "mean_absolute_difference_in_changes_between_members_as_percent_of_their_mean_size": 3.4}}}]}